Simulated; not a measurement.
{"formula": "Cs2YAgAt6", "space_group": "Fm-3m", "property": "relaxed structure and formation energy", "method": {"name": "r²SCAN+rVV10", "program": "our DFT code", "known_error": "On compounds with a large volume per atom in our tests, it missed measured formation enthalpies by 0.06 eV per atom and volumes by 1.7% on average."}, "notes": ["A learned potential took the relaxation's first steps, and DFT finished it. No distortion of lower symmetry was looked for, except any that an order of spins or orbitals brings, so the crystal may be unstable against one.", "The values with spin–orbit coupling rest on a further run, with no atom moved. All the others leave it out. In our tests on six compounds, our DFT code and VASP differed by 0.01 eV per atom on average in the coupling's effect on the formation energy.", "The hull is built from a list of measured and predicted phases of these elements, in the same method. Most of those were relaxed by a learned potential and then loosely by DFT, which in a few left the potential's cell as it was.", "Our list of phases has no other structure of this formula, so none was compared.", "Nearly all the compounds of At from which the hull is built are copies of like elements' compounds, so a missing competing phase is likelier than usual.", "Spin–orbit coupling, left out unless a result names it, is strong in At. In our r²SCAN tests it raised four astatides' formation energies by 0.2 eV per At atom, lowered KAtF₄'s by as much, and narrowed the astatides' gaps by up to 0.9 eV.", "Astatine has no stable isotope, so this crystal is radioactive.", "The gap in r²SCAN+rVV10 is typically 20 to 30% too narrow, by our tests.", "With spin–orbit coupling a gap in r²SCAN+rVV10 is usually too narrow, so it needn't be nearer the real one than the gap without."], "structure": {"cell": {"a": 12.285}, "sites": [["Cs", "8c", 0.25, 0.25, 0.25], ["Y", "4a", 0, 0, 0], ["Ag", "4b", 0.5, 0.5, 0.5], ["At", "24e", 0.2516, 0, 0]], "relaxed_in": "r²SCAN+rVV10", "before_relaxation": {"source": "a guess, made by putting other elements into another crystal's structure, with its cell estimated from like compounds, by learned potentials and a fit to DFT's volumes", "space_group": "Fm-3m", "cell": {"a": 12.445}, "sites": [["Cs", "8c", 0.25, 0.25, 0.25], ["Y", "4a", 0, 0, 0], ["Ag", "4b", 0.5, 0.5, 0.5], ["At", "24e", 0.2519, 0, 0]]}}, "values": {"formation_energy_eV_per_atom": -1.197, "energy_above_hull_meV_per_atom": 34, "band_gap_eV": 2.32, "gap_is_direct": false, "least_direct_gap_eV": 2.36, "density_g_per_cm3": 6.17, "volume_Å3_per_atom": 46.35, "magnetic_order": "none", "formation_energy_with_spin_orbit_eV_per_atom": -1.076, "band_gap_with_spin_orbit_eV": 1.65, "least_direct_gap_with_spin_orbit_eV": 1.76, "dimensions_of_bonding": 3, "is_polar": false, "nearest_neighbours_Å": {"Ag–At": 3.05, "Y–At": 3.09, "Cs–At": 4.34}, "neighbours": {"Cs": "12 At at 4.34 Å [CsAt₁₂ cuboctahedron]", "Y": "6 At at 3.09 Å [YAt₆ octahedron]", "Ag": "6 At at 3.05 Å [AgAt₆ octahedron]", "At": "1 Ag at 3.05 Å, 1 Y at 3.09 Å and 4 Cs at 4.34 Å"}, "lowest_mixture_of_other_formulas": [{"formula": "Cs3Y2At9", "space_group": "P6_3/mmc", "share_of_atoms": 0.467, "formation_energy_eV_per_atom": -1.477, "structure_is_by_analogy": true}, {"formula": "Cs3YAt6", "space_group": "P4_2/m", "share_of_atoms": 0.333, "formation_energy_eV_per_atom": -1.531, "structure_is_by_analogy": true}, {"formula": "AgAt", "space_group": "P6_3mc", "share_of_atoms": 0.2, "formation_energy_eV_per_atom": -0.152, "structure_is_by_analogy": true}], "energy_above_that_mixture_meV_per_atom": 34}, "notes_on_the_results": {"notes": ["The formation energy is relative to bcc Cs, hcp Y (ferromagnetic in r²SCAN+rVV10, unlike the real metal; the moments lower that metal by about 40 meV per Y atom), fcc Ag and solid At₂ (a calculated form, as the solid has never been made).", "The relaxed crystal is itself among the listed phases, one built by analogy with a form of Cs₂AgYI₆.", "No moments survive from a start with parallel spins.", "The band gap is indirect, from L to Γ. The least direct gap lies at Γ."]}, "run_times": {"relaxation_and_ground_state": ["The learned potential PET-MAD, first guess at the structure, which DFT may not use (10 atoms): 13 s on 4 vCPUs (AMD EPYC).", "Our DFT code, r²SCAN+rVV10 single point, 2 runs (10 atoms): 27 s (16 k-points) and 60 s (3×3×3 k-mesh, spin-polarised) on 4 vCPUs (Intel Xeon).", "Our DFT code, r²SCAN+rVV10 relaxation (10 atoms, 3×3×3 k-mesh, 13 steps): 4.6 min on 4 vCPUs (Intel Xeon).", "Our DFT code, r²SCAN+rVV10 relaxation (10 atoms, 5×5×5 k-mesh, 2 steps): 9 s on 16 vCPUs (AMD EPYC).", "Our DFT code, r²SCAN+rVV10 single point with band energies, 2 runs (10 atoms, 3×3×3 k-mesh): 43 s (bands at 12 k-points) and 54 s (bands at 22 k-points) on 4 vCPUs (Intel Xeon).", "Our DFT code, r²SCAN+rVV10+SOC single point with band energies, 2 runs (10 atoms, 16 k-points): 2.6 min (bands at 7 k-points) and 5.3 min (with a search for the band edges over many further k-points) on 16 vCPUs (Intel Xeon).", "Together these used 2.7 vCPU-hours."]}}